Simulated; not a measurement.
{"material": "amorphous Ge₂₄S₆₁.₆Te₁₄.₄", "family": "chalcogenide glasses", "design": {"Ge": 24, "As": 0, "Sb": 0, "Si": 0, "Ga": 0, "chalcogens": {"S": 81, "Te": 19}}, "nominal_atomic_percent": {"Ge": 24, "S": 61.56, "Te": 14.44}, "method": "One small cell of this glass, which a learned potential quenched from the melt. r²SCAN-D3 in the DFT code relaxed the atoms without spin, in a cell whose volume the potential had set, and HSE06 was run on the result. A gap lies between a cell's highest filled and lowest empty levels at Γ. The gap without tail states leaves about four orbitals per hundred atoms out of each band. The formation energy is from the elements' crystals, with no correction. The quench is many orders of magnitude faster than any real melt's, and the glass has no hydrogen or pores, so a deposited film may be denser or lighter. This composition may crystallise or unmix when it is really melted. In tests r²SCAN-D3 lowered the potential's resting cells by 20 to 75 meV/atom, so the potential's structures are approximate.", "check_against_measurements": "None of these values has been checked against measurements.", "atoms_in_the_cell": {"Ge": 19, "S": 49, "Te": 11}, "shows_crystalline_order": false, "formation_energy_ev_per_atom": -0.183, "r2scan_gap_ev": 1.293, "r2scan_gap_without_tail_states_ev": 1.877, "hse06_gap_ev": 1.849, "hse06_gap_without_tail_states_ev": 2.473, "relaxation": {"converged": true, "steps": 33, "energy_change_ev": -2.789, "largest_force_left_ev_per_angstrom": 0.031}, "structure_from_the_learned_potential": {"cubic_cell_side_angstrom": 13.46, "positions_angstrom": {"Ge": [[6.92, 0.848, 0.782], [12.072, 0.575, 11.979], [7.26, 1.474, 6.786], [12.383, 9.241, 1.501], [12.115, 8.505, 8.965], [0.006, 6.132, 0.761], [3.116, 11.628, 9.062], [5.365, 11.677, 11.762], [0.161, 5.453, 7.991], [2.091, 8.413, 2.45], [4.221, 3.352, 6.539], [10.892, 11.748, 9.532], [4.994, 9.107, 2.229], [7.844, 11.276, 2.103], [5.501, 1.189, 4.086], [1.538, 9.491, 7.698], [0.723, 2.881, 12.723], [10.83, 0.952, 7.035], [2.141, 13.357, 11.782]], "S": [[5.008, 1.21, 1.896], [3.57, 1.904, 4.983], [10.146, 0.2, 5.01], [11.38, 1.392, 0.512], [0.169, 12.491, 12.385], [12.054, 10.098, 10.555], [11.591, 4.994, 1.213], [10.171, 7.499, 8.502], [11.272, 8.096, 3.065], [8.488, 13.406, 2.098], [2.472, 7.548, 7.023], [5.605, 11.236, 1.872], [9.073, 10.97, 8.593], [2.724, 11.208, 6.895], [2.242, 0.157, 9.573], [12.943, 2.344, 10.935], [0.69, 10.147, 2.499], [12.303, 2.67, 6.636], [13.459, 6.864, 9.738], [4.478, 5.101, 3.121], [11.651, 4.367, 7.638], [9.041, 1.735, 8.14], [10.206, 13.182, 11.131], [5.331, 7.901, 9.004], [6.403, 9.695, 12.155], [7.716, 2.92, 0.342], [3.647, 8.864, 3.999], [0.899, 6.53, 6.155], [5.691, 2.505, 8.008], [9.606, 4.873, 11.374], [5.233, 5.9, 8.753], [5.283, 11.773, 9.522], [13.017, 8.059, 13.175], [3.377, 11.754, 12.744], [2.719, 1.862, 12.664], [3.494, 8.396, 0.689], [13.178, 2.175, 1.171], [1.25, 5.058, 12.689], [6.765, 13.387, 12.195], [12.849, 9.534, 7.114], [11.239, 11.047, 0.873], [6.85, 12.73, 6.612], [12.162, 12.936, 8.107], [6.87, 7.908, 2.415], [1.976, 9.88, 9.869], [8.457, 10.355, 4.056], [1.108, 6.422, 2.699], [5.726, 12.55, 4.899], [7.3, 2.353, 4.73]], "Te": [[7.969, 6.539, 11.902], [10.543, 11.294, 4.82], [6.258, 5.718, 1.6], [4.693, 8.141, 11.39], [3.379, 5.169, 10.199], [9.947, 6.693, 1.609], [8.478, 2.737, 11.542], [9.138, 10.145, 0.118], [5.058, 5.566, 5.413], [8.756, 8.76, 9.972], [2.079, 3.583, 8.263]]}}, "structure_relaxed_by_dft": {"cubic_cell_side_angstrom": 13.46, "positions_angstrom": {"Ge": [[6.754, 0.813, 0.824], [12.122, 0.513, 12.276], [7.127, 1.509, 6.81], [12.299, 9.126, 1.592], [11.987, 8.556, 8.776], [0.134, 6.034, 0.861], [3.048, 11.534, 8.918], [5.287, 11.765, 11.57], [0.186, 5.335, 7.993], [2.049, 8.467, 2.521], [4.051, 3.516, 6.613], [10.846, 11.856, 9.617], [4.928, 9.091, 2.112], [7.884, 11.166, 2.125], [5.286, 1.337, 4.169], [1.509, 9.403, 7.524], [0.848, 2.852, 12.849], [10.727, 1.027, 7.013], [2.115, 13.37, 11.633]], "S": [[4.868, 1.284, 1.96], [3.344, 2.215, 4.924], [10.386, 0.35, 4.902], [11.668, 1.291, 0.879], [0.261, 12.456, 12.452], [11.971, 10.09, 10.429], [11.895, 4.75, 1.504], [9.96, 7.858, 8.158], [11.031, 7.939, 2.98], [8.386, 13.348, 1.995], [2.184, 7.441, 6.586], [5.662, 11.184, 1.885], [8.893, 11.316, 8.726], [2.742, 11.11, 6.751], [2.086, 0.015, 9.416], [12.841, 2.37, 11.236], [0.522, 10.073, 2.715], [11.959, 2.839, 6.407], [13.311, 6.904, 9.614], [4.186, 5.297, 3.397], [11.664, 4.24, 7.917], [8.911, 1.797, 8.122], [10.282, 13.085, 11.425], [4.771, 7.592, 8.954], [6.361, 9.831, 12.053], [7.613, 2.856, 0.53], [3.665, 8.995, 3.955], [0.476, 6.443, 6.073], [5.398, 2.285, 8.011], [9.764, 4.892, 12.065], [6.373, 6.402, 8.394], [5.24, 11.762, 9.343], [13.076, 7.937, 13.301], [3.305, 11.683, 12.512], [2.814, 1.892, 12.377], [3.301, 8.608, 0.664], [0.143, 1.844, 1.292], [1.505, 4.984, 12.882], [6.446, 0.166, 12.127], [12.826, 9.609, 6.995], [11.272, 10.891, 0.703], [7.009, 12.801, 6.36], [12.053, 13.16, 8.235], [6.687, 7.748, 2.177], [2.038, 9.694, 9.69], [8.337, 10.59, 4.251], [1.148, 6.463, 2.804], [5.292, 12.798, 5.241], [7.123, 2.435, 4.765]], "Te": [[7.713, 6.388, 11.821], [10.539, 11.416, 4.711], [5.871, 5.498, 1.741], [4.877, 8.006, 11.293], [6.665, 4.586, 9.98], [10.119, 6.368, 1.375], [8.804, 2.748, 11.858], [9.106, 10.014, 0.123], [5.188, 5.626, 5.584], [8.558, 9.091, 9.677], [2.218, 3.748, 8.529]]}}, "run_times": ["a learned potential's quench at 0.5 K/ps in LAMMPS, 4 melts to a run, 4 runs (400 to 401 atoms): 6,324 to 6,629 s each on 4 vCPUs (AMD EPYC).", "a learned potential's quench of 6 small cells in LAMMPS (80 atoms): 257 s on 4 vCPUs (AMD EPYC).", "r²SCAN-D3 relaxation, 6 runs (78 to 80 atoms): 130 to 314 s each on 16 vCPUs (AMD EPYC, Intel Xeon).", "r²SCAN-D3 single point, 6 runs (78 to 80 atoms): 7 to 36 s each on 16 vCPUs (AMD EPYC, Intel Xeon).", "HSE06 single point, 6 runs (78 to 80 atoms): 21 to 136 s each on 16 vCPUs (AMD EPYC, Intel Xeon)."]}